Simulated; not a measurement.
{"series": "Light impurities in MoP, at P vacancies", "what_changes": "the guest", "about": "These values are gathered from the members' own records, and the series may have further members that aren't given here. A pair of members is compared in the methods that have both. The methods disagree on it if two put it in opposite orders, each by more than any stated margin, and it's otherwise too close to tell if one is within that margin. Signs are counted likewise. A percentage is null where the mean size is within the margin. Agreement between methods doesn't show that they're right.", "quantities": [{"quantity": "the static solution energy from the guest's element, with the removed atom going to its own pure element, in eV", "methods_and_checks": ["Calculated in VASP, in an ideal crystal, at r²SCAN's structures, which began from learned potentials' searches. The other methods are single points. We found no sound measurement for this sort of guest and host, so these values are unchecked."], "members": [{"member": "H", "note": "The guest's element is taken as H₂ gas.", "r²SCAN": 2.9, "r²SCAN+rVV10": 2.96, "PBEsol": 2.72, "RPBE": 2.67}, {"member": "B", "note": "The guest's element is taken as α-rhombohedral B.", "r²SCAN": 1.25, "r²SCAN+rVV10": 1.27, "PBEsol": 1.21, "RPBE": 1.03}, {"member": "C", "note": "The guest's element is taken as diamond, which is not its standard state.", "r²SCAN": 2.34, "r²SCAN+rVV10": 2.36, "PBEsol": 2.36, "RPBE": 2.13}, {"member": "N", "note": "The guest's element is taken as N₂ gas.", "r²SCAN": 2.15, "r²SCAN+rVV10": 2.05, "PBEsol": 2.06, "RPBE": 2.41}, {"member": "O", "note": "The guest's element is taken as O₂ gas.", "r²SCAN": 0.7, "r²SCAN+rVV10": 0.68, "PBEsol": 0.81, "RPBE": 0.93}, {"member": "F", "note": "The guest's element is taken as F₂ gas.", "r²SCAN": 0.97, "r²SCAN+rVV10": 1.0, "PBEsol": 1.35, "RPBE": 1.28}, {"member": "Cl", "note": "The guest's element is taken as Cl₂ gas.", "r²SCAN": 3.04, "r²SCAN+rVV10": 2.91, "PBEsol": 3.06, "RPBE": 3.45}], "agreement": {"margin": 0.03, "all methods": {"on_each_member's_sign": {"agree": 7, "disagree": 0}, "on_each_pair's_order": {"agree": 18, "disagree": 3}}, "r²SCAN+rVV10 against r²SCAN": {"on_each_member's_sign": {"agree": 7, "disagree": 0}, "on_each_pair's_order": {"agree": 20, "disagree": 1}, "mean_difference": -0.0171, "mean_absolute_difference_as_percent_of_the_mean_size": 2.8, "mean_absolute_difference_in_changes_between_members_as_percent_of_their_mean_size": 7.3}, "PBEsol against r²SCAN": {"on_each_member's_sign": {"agree": 7, "disagree": 0}, "on_each_pair's_order": {"agree": 20, "disagree": 1}, "mean_difference": 0.0314, "mean_absolute_difference_as_percent_of_the_mean_size": 6.3, "mean_absolute_difference_in_changes_between_members_as_percent_of_their_mean_size": 17.9}, "RPBE against r²SCAN": {"on_each_member's_sign": {"agree": 7, "disagree": 0}, "on_each_pair's_order": {"agree": 19, "disagree": 2}, "mean_difference": 0.0786, "mean_absolute_difference_as_percent_of_the_mean_size": 14.0, "mean_absolute_difference_in_changes_between_members_as_percent_of_their_mean_size": 28.8}}}, {"quantity": "the static binding energy of an interstitial guest to the vacancy, positive where they attract, in eV", "methods_and_checks": ["Calculated in VASP, in an ideal crystal, at r²SCAN's structures, which began from learned potentials' searches. The other methods are single points. We found no sound measurement for this sort of guest and host, so these values are unchecked."], "members": [{"member": "H", "r²SCAN": 0.79, "r²SCAN+rVV10": 0.82, "PBEsol": 0.85, "RPBE": 0.77}, {"member": "B", "r²SCAN": 4.41, "r²SCAN+rVV10": 4.5, "PBEsol": 4.28, "RPBE": 4.1}, {"member": "C", "r²SCAN": 4.78, "r²SCAN+rVV10": 4.9, "PBEsol": 4.65, "RPBE": 4.34}, {"member": "N", "r²SCAN": 3.52, "r²SCAN+rVV10": 3.71, "PBEsol": 3.63, "RPBE": 3.23}, {"member": "O", "r²SCAN": 2.73, "r²SCAN+rVV10": 2.78, "PBEsol": 2.69, "RPBE": 2.62}, {"member": "F", "r²SCAN": 2.8, "r²SCAN+rVV10": 2.85, "PBEsol": 2.97, "RPBE": 2.86}, {"member": "Cl", "r²SCAN": 6.57, "r²SCAN+rVV10": 6.7, "PBEsol": 6.38, "RPBE": 5.94}], "agreement": {"margin": 0.03, "all methods": {"on_each_member's_sign": {"agree": 7, "disagree": 0}, "on_each_pair's_order": {"agree": 21, "disagree": 0}}, "r²SCAN+rVV10 against r²SCAN": {"on_each_member's_sign": {"agree": 7, "disagree": 0}, "on_each_pair's_order": {"agree": 21, "disagree": 0}, "mean_difference": 0.0943, "mean_absolute_difference_as_percent_of_the_mean_size": 2.6, "mean_absolute_difference_in_changes_between_members_as_percent_of_their_mean_size": 3.1}, "PBEsol against r²SCAN": {"on_each_member's_sign": {"agree": 7, "disagree": 0}, "on_each_pair's_order": {"agree": 21, "disagree": 0}, "mean_difference": -0.0214, "mean_absolute_difference_as_percent_of_the_mean_size": 3.2, "mean_absolute_difference_in_changes_between_members_as_percent_of_their_mean_size": 7.6}, "RPBE against r²SCAN": {"on_each_member's_sign": {"agree": 7, "disagree": 0}, "on_each_pair's_order": {"agree": 21, "disagree": 0}, "mean_difference": -0.249, "mean_absolute_difference_as_percent_of_the_mean_size": 7.3, "mean_absolute_difference_in_changes_between_members_as_percent_of_their_mean_size": 13.5}}}]}